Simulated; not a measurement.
{"material": "C2/m Al₂O₃(100) on I-42d ZnSiAs₂(100)", "family": "junctions of semiconductors and insulators", "design": {"substrate": "ZnSiAs2", "film": "Al2O3 C2/m", "fit": 1}, "method": "One abrupt interface between two stoichiometric slabs in vacuum, at 0 K, with the film strained to the substrate. Indices are on the axes of each space group's standard setting. Each crystal was relaxed beforehand in r²SCAN+rVV10 in VASP. The learned potential PET-MAD ranked its faces and endings, and with D3 chose the arrangement, and but for magnetic metals and some other magnets set the film's thinning and inner displacements and each slab's far face, which DFT holds as they are. r²SCAN+rVV10 in our DFT code (PAW, 480 eV, dipole correction) relaxed up to 6 Å on each side of the interface, and the same atoms of each slab alone, for up to three pairs of endings. The values are those of the pair with the highest work of separation less the cost of its two cuts, which is the potential's less what the bare slabs gain in DFT. Band edges are those of the unstrained bulk crystals in HSE06, plus any spin–orbit shift from r²SCAN in VASP, lined up by the atoms' potentials in each slab's middle, and followed to the interface along any field there.", "check_against_measurements": {"summary": "The valence offsets were compared with published measurements on 103 pairs, whatever face was measured, and the conduction offsets on 40, many of them derived from measured gaps. They were 0.91 and 0.93 eV off (root mean square). Half of the valence offsets were within 0.38 eV, but 19 missed by over 1 eV, and the worst by 3.9 eV. Sorted afterwards, those with a face that is said to be made neutral by a partly filled plane, or with a warning of a field, did no better than predicting no change, and those with a gap of over 6 eV were about 1.2 eV off. The work and the dipole are unchecked. About a fifth of the library was added after this comparison: most of its magnets, ordered alloys and semimetals, every crystal of over 24 atoms, and those with Pr, Nd or a noble gas.", "properties": {"valence offset": {"bar": "missed, with a mean error in a change of 0.92 eV, against a bar of 0.35 and 1.76 for predicting no change", "least_change_taken_as_resolved": "0.95 eV"}, "conduction offset": {"bar": "missed, with a mean error in a change of 0.70 eV, against a bar of 0.35 and 1.42 for predicting no change", "least_change_taken_as_resolved": "0.95 eV"}}}, "warnings": ["Nothing tests how far the two crystals would react in time, or whether this interface could be grown. Other faces, endings or oxygen contents can give very different values."], "caution": "Some of these results are doubtful; see the notes after them.", "substrate": {"formula": "ZnSiAs2", "space_group": "I-42d", "lattice_lengths_A": [5.592, 5.592, 10.902], "face": "(100)", "cells_in_the_ending": 1, "outer_planes_before_relaxing": "As₂, Zn₂Si₂ at 1.4 Å, As₄ at 2.8 Å (the cut goes through a plane of As₄, and leaves it partly filled, with As₂)", "on_the_relaxed_bare_face": "each element's outermost atom lies at a depth of 0.0 Å for As, 1.5 Å for Si and 1.6 Å for Zn", "hse06_gap_eV": 1.69, "r2scan_rvv10_gap_without_spin_orbit_coupling_eV": 1.37, "spin_orbit_coupling_included": true, "bare_ionisation_energy_eV": 5.29, "bare_electron_affinity_eV": 3.59}, "film": {"formula": "Al2O3", "space_group": "C2/m", "lattice_lengths_A": [11.754, 2.903, 5.61], "face": "(100)", "cells_in_the_ending": 1, "outer_planes_before_relaxing": "AlO₂, Al at 0.9 Å, O₂ at 2.0 Å", "on_the_relaxed_bare_face": "each element's outermost atom lies at a depth of 0.0 Å for O and 0.3 Å for Al", "note": "The lattice lengths are the unstrained crystal's, and the bare levels the strained film's.", "hse06_gap_eV": 6.64, "r2scan_rvv10_gap_without_spin_orbit_coupling_eV": 5.57, "spin_orbit_coupling_included": false, "bare_ionisation_energy_eV": 8.02, "bare_electron_affinity_eV": 1.39}, "fit": "4 cells of Al₂O₃(100) on 1 of ZnSiAs₂(100), with [010] along [010], in 61.0 Å² and 224 atoms; the film is strained by −2.8% and −3.7% in the plane and +3.5% along its normal", "values": {"valence_offset_eV": -2.47, "conduction_offset_eV": 2.47, "work_of_separation_J_per_m2": 0.21, "shortest_distance_across_A": 2.96, "interface_dipole_eV": 0.26, "alignment": "straddling (type I), with the lower conduction edge in ZnSiAs₂ and the higher valence edge in ZnSiAs₂"}, "standard_errors": {}, "definitions": {"valence_offset_eV": "The film's valence edge less the substrate's.", "conduction_offset_eV": "The film's conduction edge less the substrate's.", "work_of_separation_J_per_m2": "The energy to part the interface into two relaxed slabs, with the film still strained.", "shortest_distance_across_A": "The shortest distance between an atom of the substrate and one of the film.", "interface_dipole_eV": "How far joining raises the film's levels against the substrate's, from where a common vacuum level puts them."}, "search": ["the learned potential PET-MAD, with D3's dispersion, relaxed 32 placings, and has a work of separation of 0.22 J/m² for this one", "ZnSiAs₂ ends, before relaxing and in one cell of its face, in As₂, Zn₂Si₂ at 1.4 Å, As₄ at 2.8 Å (the cut goes through a plane of As₄, and leaves it partly filled, with As₂)", "Al₂O₃ ends, before relaxing and in one cell of its face, in AlO₂, Al at 0.9 Å, O₂ at 2.0 Å"], "other_endings": [], "bonding": "shortest distance across 2.96 Å (Al–As, the film's atom first); contacts within 1.17 times their covalent radii and 0.7 Å of both atoms' shortest: none", "structure": {"cell_A": [[5.592, 0.0, 0.0], [0.0, 10.902, 0.0], [0.0, 0.0, 60.48]], "symbols": "As As Zn Zn Si Si As As As As Zn Zn Si Si As As As As Zn Zn Si Si As As As As Zn Zn Si Si As As As As Zn Zn Si Si As As As As Zn Zn Si Si As As As As Zn Zn Si Si As As As As Zn Zn Si Si As As O O Al Al O O Al Al O O O O Al Al O O Al Al O O O O Al Al O O Al Al O O O O Al Al O O Al Al O O O O Al Al O O Al Al O O O O Al Al O O Al Al O O O O Al Al O O Al Al O O O O Al Al O O Al Al O O O O Al Al O O Al Al O O O O Al Al O O Al Al O O O O Al Al O O Al Al O O O O Al Al O O Al Al O O O O Al Al O O Al Al O O O O Al Al O O Al Al O O O O Al Al O O Al Al O O O O Al Al O O Al Al O O", "substrate_atoms": 64, "positions_from_the_learned_potential_A": [[1.09, 0.59, 6.81], [4.82, 9.71, 6.96], [2.11, 6.35, 8.6], [0.36, 2.21, 8.46], [2.85, 10.7, 8.28], [0.4, 8.13, 8.44], [1.54, 9.56, 9.88], [4.31, 6.88, 9.6], [4.02, 1.4, 9.62], [1.39, 4.14, 9.63], [5.53, 0.07, 11.07], [2.88, 8.11, 11.16], [5.54, 5.44, 11.03], [2.77, 2.78, 11.06], [4.19, 4.09, 12.4], [1.47, 1.36, 12.47], [1.33, 6.81, 12.47], [4.19, 9.54, 12.54], [2.8, 5.45, 13.87], [5.59, 2.73, 13.87], [2.8, 10.9, 13.87], [5.59, 8.18, 13.87], [1.4, 9.54, 15.2], [4.26, 6.81, 15.27], [4.12, 1.36, 15.27], [1.4, 4.09, 15.34], [5.59, 10.9, 16.67], [2.8, 8.18, 16.67], [5.59, 5.45, 16.67], [2.8, 2.73, 16.67], [4.19, 4.09, 17.99], [1.47, 1.36, 18.06], [1.33, 6.81, 18.06], [4.19, 9.54, 18.14], [2.8, 5.45, 19.46], [5.59, 2.73, 19.46], [2.8, 10.9, 19.46], [5.59, 8.18, 19.46], [1.4, 9.54, 20.79], [4.26, 6.81, 20.86], [4.12, 1.36, 20.86], [1.4, 4.09, 20.93], [5.59, 10.9, 22.26], [2.8, 8.18, 22.26], [5.59, 5.45, 22.26], [2.8, 2.73, 22.26], [4.15, 4.11, 23.57], [1.52, 1.28, 23.66], [1.34, 6.86, 23.65], [4.21, 9.53, 23.72], [2.83, 5.53, 25.06], [5.51, 2.64, 24.89], [2.88, 10.84, 25.12], [0.03, 8.23, 25.08], [1.41, 9.58, 26.52], [4.38, 6.83, 26.51], [4.11, 1.41, 26.5], [1.26, 4.06, 26.22], [0.68, 0.89, 27.56], [2.46, 7.66, 27.65], [5.52, 5.19, 27.81], [2.41, 2.63, 27.66], [3.59, 4.19, 29.14], [1.72, 6.0, 29.24], [4.24, 6.17, 53.67], [4.24, 9.2, 53.65], [2.84, 10.42, 53.41], [4.24, 7.68, 52.76], [2.84, 7.66, 51.69], [2.84, 10.44, 51.58], [4.24, 10.41, 50.57], [2.84, 7.75, 49.79], [4.24, 8.92, 49.71], [4.24, 6.43, 49.59], [2.84, 7.58, 47.81], [0.05, 5.08, 47.66], [4.24, 6.25, 47.63], [2.84, 9.03, 46.78], [4.24, 8.99, 45.75], [4.24, 6.39, 45.75], [2.84, 6.34, 44.72], [4.24, 9.13, 43.87], [2.84, 10.3, 43.84], [0.04, 7.79, 43.69], [4.24, 8.97, 41.91], [4.24, 6.46, 41.76], [2.84, 7.63, 41.73], [4.24, 10.42, 40.88], [2.84, 10.38, 39.85], [2.84, 7.77, 39.85], [4.24, 7.73, 38.82], [2.84, 5.06, 37.97], [4.24, 6.24, 37.94], [4.24, 9.18, 37.8], [2.84, 10.33, 36.01], [0.05, 7.84, 35.89], [4.24, 9.01, 35.82], [2.83, 6.35, 35.03], [4.24, 6.32, 34.03], [4.25, 9.11, 33.91], [0.05, 9.08, 32.85], [4.24, 6.35, 32.22], [0.04, 7.56, 31.95], [0.03, 5.12, 31.94], [4.24, 0.72, 53.67], [4.24, 3.75, 53.65], [2.84, 4.97, 53.41], [4.24, 2.23, 52.76], [2.84, 2.21, 51.69], [2.84, 4.99, 51.58], [4.24, 4.96, 50.57], [2.84, 2.3, 49.79], [4.24, 3.47, 49.71], [4.24, 0.98, 49.59], [2.84, 2.13, 47.81], [0.05, 10.53, 47.66], [4.24, 0.8, 47.63], [2.84, 3.58, 46.78], [4.24, 3.54, 45.75], [4.24, 0.93, 45.75], [2.84, 0.89, 44.72], [4.24, 3.68, 43.87], [2.84, 4.85, 43.84], [0.04, 2.34, 43.69], [4.24, 3.52, 41.91], [4.24, 1.01, 41.76], [2.84, 2.18, 41.73], [4.24, 4.97, 40.88], [2.84, 4.93, 39.85], [2.84, 2.32, 39.85], [4.24, 2.28, 38.82], [2.84, 10.51, 37.97], [4.24, 0.79, 37.94], [4.24, 3.73, 37.8], [2.84, 4.88, 36.01], [0.04, 2.39, 35.91], [4.24, 3.56, 35.83], [2.84, 0.9, 35.04], [4.24, 0.87, 34.02], [4.24, 3.63, 33.93], [0.04, 3.62, 32.86], [4.24, 0.89, 32.19], [0.04, 2.11, 31.94], [0.04, 10.59, 31.91], [1.44, 6.17, 53.67], [1.44, 9.2, 53.65], [0.04, 10.42, 53.41], [1.44, 7.68, 52.76], [0.05, 7.66, 51.69], [0.04, 10.44, 51.58], [1.44, 10.41, 50.57], [0.05, 7.75, 49.79], [1.44, 8.92, 49.71], [1.44, 6.43, 49.59], [0.05, 7.58, 47.81], [2.84, 5.08, 47.66], [1.44, 6.25, 47.63], [0.05, 9.03, 46.78], [1.44, 8.99, 45.75], [1.44, 6.39, 45.75], [0.04, 6.34, 44.72], [1.44, 9.13, 43.87], [0.05, 10.3, 43.84], [2.84, 7.79, 43.69], [1.44, 8.97, 41.91], [1.44, 6.46, 41.76], [0.05, 7.63, 41.73], [1.44, 10.42, 40.88], [0.05, 10.38, 39.85], [0.04, 7.77, 39.85], [1.44, 7.73, 38.82], [0.05, 5.06, 37.97], [1.44, 6.24, 37.94], [1.44, 9.18, 37.8], [0.04, 10.33, 36.01], [2.84, 7.84, 35.89], [1.44, 9.01, 35.82], [0.06, 6.35, 35.03], [1.44, 6.32, 33.99], [1.45, 9.11, 33.9], [2.85, 9.08, 32.85], [1.44, 6.34, 32.12], [2.86, 7.57, 31.95], [2.86, 5.13, 31.99], [1.44, 0.72, 53.67], [1.44, 3.75, 53.65], [0.04, 4.97, 53.41], [1.44, 2.23, 52.76], [0.05, 2.21, 51.69], [0.04, 4.99, 51.58], [1.44, 4.96, 50.57], [0.05, 2.3, 49.79], [1.44, 3.47, 49.71], [1.44, 0.98, 49.59], [0.05, 2.13, 47.81], [2.84, 10.53, 47.66], [1.44, 0.8, 47.63], [0.05, 3.58, 46.78], [1.44, 3.54, 45.75], [1.44, 0.93, 45.75], [0.04, 0.89, 44.72], [1.44, 3.68, 43.87], [0.05, 4.85, 43.84], [2.84, 2.34, 43.69], [1.44, 3.52, 41.91], [1.44, 1.01, 41.76], [0.05, 2.18, 41.73], [1.44, 4.97, 40.88], [0.05, 4.93, 39.85], [0.04, 2.32, 39.85], [1.44, 2.28, 38.82], [0.05, 10.51, 37.97], [1.44, 0.79, 37.94], [1.44, 3.73, 37.8], [0.05, 4.88, 36.01], [2.84, 2.39, 35.9], [1.44, 3.56, 35.83], [0.04, 0.9, 35.04], [1.44, 0.87, 34.02], [1.44, 3.63, 33.92], [2.84, 3.62, 32.88], [1.44, 0.89, 32.2], [2.84, 2.11, 31.95], [2.84, 10.59, 31.92]], "relaxed_positions_A": [[1.09, 0.59, 6.81], [4.82, 9.71, 6.96], [2.11, 6.35, 8.6], [0.36, 2.21, 8.46], [2.85, 10.7, 8.28], [0.4, 8.13, 8.44], [1.54, 9.56, 9.88], [4.31, 6.88, 9.6], [4.02, 1.4, 9.62], [1.39, 4.14, 9.63], [5.53, 0.07, 11.07], [2.88, 8.11, 11.16], [5.54, 5.44, 11.03], [2.77, 2.78, 11.06], [4.19, 4.09, 12.4], [1.47, 1.36, 12.47], [1.33, 6.81, 12.47], [4.19, 9.54, 12.54], [2.8, 5.45, 13.87], [5.59, 2.73, 13.87], [2.8, 10.9, 13.87], [5.59, 8.18, 13.87], [1.4, 9.54, 15.2], [4.26, 6.81, 15.27], [4.12, 1.36, 15.27], [1.4, 4.09, 15.34], [5.59, 10.9, 16.67], [2.8, 8.18, 16.67], [5.59, 5.45, 16.67], [2.8, 2.73, 16.67], [4.19, 4.09, 17.99], [1.47, 1.36, 18.06], [1.33, 6.81, 18.06], [4.19, 9.54, 18.14], [2.8, 5.45, 19.46], [5.59, 2.73, 19.46], [2.8, 10.9, 19.46], [5.59, 8.18, 19.46], [1.4, 9.54, 20.79], [4.26, 6.81, 20.86], [4.12, 1.36, 20.86], [1.4, 4.09, 20.93], [5.59, 10.9, 22.26], [2.8, 8.18, 22.26], [5.59, 5.45, 22.26], [2.8, 2.73, 22.26], [4.15, 4.11, 23.57], [1.53, 1.28, 23.66], [1.34, 6.86, 23.66], [4.22, 9.53, 23.72], [2.82, 5.52, 25.07], [5.48, 2.61, 24.89], [2.88, 10.84, 25.12], [0.03, 8.24, 25.08], [1.4, 9.6, 26.52], [4.37, 6.85, 26.49], [4.1, 1.4, 26.52], [1.25, 4.05, 26.2], [0.68, 0.89, 27.58], [2.44, 7.69, 27.64], [5.52, 5.22, 27.76], [2.41, 2.63, 27.66], [3.57, 4.24, 29.11], [1.71, 6.01, 29.2], [4.24, 6.17, 53.7], [4.24, 9.2, 53.67], [2.85, 10.41, 53.43], [4.25, 7.68, 52.78], [2.85, 7.66, 51.72], [2.85, 10.44, 51.61], [4.24, 10.41, 50.59], [2.85, 7.75, 49.81], [4.25, 8.91, 49.73], [4.24, 6.42, 49.61], [2.85, 7.58, 47.83], [0.05, 5.07, 47.68], [4.24, 6.25, 47.65], [2.85, 9.03, 46.81], [4.25, 8.99, 45.78], [4.24, 6.38, 45.77], [2.85, 6.34, 44.74], [4.24, 9.12, 43.9], [2.85, 10.3, 43.87], [0.05, 7.79, 43.72], [4.24, 8.96, 41.93], [4.24, 6.46, 41.78], [2.85, 7.63, 41.75], [4.25, 10.41, 40.91], [2.85, 10.37, 39.88], [2.84, 7.77, 39.87], [4.24, 7.73, 38.84], [2.85, 5.06, 38.0], [4.24, 6.23, 37.97], [4.24, 9.17, 37.82], [2.85, 10.33, 36.03], [0.05, 7.84, 35.9], [4.25, 9.0, 35.83], [2.84, 6.35, 35.03], [4.25, 6.32, 34.04], [4.25, 9.1, 33.92], [0.05, 9.08, 32.86], [4.25, 6.34, 32.23], [0.04, 7.56, 31.96], [0.04, 5.12, 31.96], [4.24, 0.72, 53.7], [4.24, 3.75, 53.67], [2.85, 4.96, 53.43], [4.25, 2.23, 52.78], [2.85, 2.21, 51.72], [2.85, 4.99, 51.61], [4.24, 4.96, 50.59], [2.85, 2.3, 49.81], [4.25, 3.46, 49.73], [4.24, 0.97, 49.61], [2.85, 2.13, 47.83], [0.05, 10.52, 47.68], [4.24, 0.8, 47.65], [2.85, 3.58, 46.81], [4.25, 3.54, 45.78], [4.24, 0.93, 45.77], [2.85, 0.89, 44.74], [4.24, 3.67, 43.9], [2.85, 4.85, 43.87], [0.05, 2.34, 43.72], [4.24, 3.51, 41.93], [4.24, 1.01, 41.78], [2.85, 2.18, 41.75], [4.25, 4.96, 40.91], [2.85, 4.92, 39.88], [2.84, 2.32, 39.87], [4.24, 2.28, 38.84], [2.85, 10.51, 38.0], [4.24, 0.78, 37.97], [4.24, 3.72, 37.82], [2.84, 4.88, 36.02], [0.05, 2.39, 35.91], [4.24, 3.56, 35.84], [2.85, 0.9, 35.05], [4.24, 0.86, 34.03], [4.25, 3.63, 33.94], [0.05, 3.62, 32.87], [4.24, 0.89, 32.2], [0.05, 2.11, 31.96], [0.05, 10.58, 31.93], [1.45, 6.17, 53.7], [1.45, 9.2, 53.67], [0.05, 10.41, 53.43], [1.45, 7.68, 52.78], [0.05, 7.66, 51.72], [0.05, 10.44, 51.61], [1.45, 10.41, 50.59], [0.05, 7.75, 49.81], [1.45, 8.91, 49.73], [1.45, 6.42, 49.61], [0.05, 7.58, 47.83], [2.85, 5.07, 47.68], [1.45, 6.25, 47.65], [0.05, 9.03, 46.81], [1.45, 8.99, 45.78], [1.45, 6.38, 45.77], [0.05, 6.34, 44.74], [1.45, 9.12, 43.9], [0.05, 10.3, 43.87], [2.85, 7.79, 43.72], [1.45, 8.96, 41.93], [1.45, 6.46, 41.78], [0.05, 7.63, 41.75], [1.45, 10.41, 40.91], [0.05, 10.37, 39.88], [0.05, 7.77, 39.87], [1.45, 7.73, 38.84], [0.05, 5.06, 38.0], [1.45, 6.23, 37.97], [1.45, 9.17, 37.82], [0.05, 10.33, 36.03], [2.84, 7.84, 35.89], [1.45, 9.01, 35.83], [0.06, 6.35, 35.04], [1.45, 6.32, 34.0], [1.45, 9.1, 33.92], [2.85, 9.08, 32.86], [1.45, 6.34, 32.13], [2.86, 7.57, 31.97], [2.86, 5.13, 32.01], [1.45, 0.72, 53.7], [1.45, 3.75, 53.67], [0.05, 4.96, 53.43], [1.45, 2.23, 52.78], [0.05, 2.21, 51.72], [0.05, 4.99, 51.61], [1.45, 4.96, 50.59], [0.05, 2.3, 49.81], [1.45, 3.46, 49.73], [1.45, 0.97, 49.61], [0.05, 2.13, 47.83], [2.85, 10.52, 47.68], [1.45, 0.8, 47.65], [0.05, 3.58, 46.81], [1.45, 3.54, 45.78], [1.45, 0.93, 45.77], [0.05, 0.89, 44.74], [1.45, 3.67, 43.9], [0.05, 4.85, 43.87], [2.85, 2.34, 43.72], [1.45, 3.51, 41.93], [1.45, 1.01, 41.78], [0.05, 2.18, 41.75], [1.45, 4.96, 40.91], [0.05, 4.92, 39.88], [0.05, 2.32, 39.87], [1.45, 2.28, 38.84], [0.05, 10.51, 38.0], [1.45, 0.78, 37.97], [1.45, 3.72, 37.82], [0.05, 4.88, 36.03], [2.85, 2.39, 35.91], [1.45, 3.56, 35.84], [0.05, 0.9, 35.05], [1.45, 0.86, 34.03], [1.44, 3.63, 33.94], [2.85, 3.62, 32.89], [1.45, 0.89, 32.2], [2.84, 2.11, 31.97], [2.85, 10.58, 31.93]], "largest_force_eV_per_A": 0.025}, "notes_on_the_results": {"known_limit": "Our DFT code often warns that a k-mesh, which is shifted off Γ, lacks the crystal's symmetry. For 107 bulk crystals with that warning, the HSE06 gaps were within 0.1 eV of VASP's. Its effect on the slabs is untested. ", "warnings": ["ZnSiAs₂'s bare levels, and so the dipole, are those of its partly filled plane, and may be far from a real surface's. So may the line-up, where the crystals hardly bond."]}, "run_times": ["structure search with the learned potential PET-MAD and D3 (224 atoms): 870 s on 16 vCPUs (AMD EPYC).", "r²SCAN+rVV10 potentials and edges of a bulk crystal in our DFT code, 2 runs (8 to 10 atoms): 5 to 8 s each on 16 vCPUs (AMD EPYC, Intel Xeon).", "HSE06 band edges of a bulk crystal in our DFT code, 2 runs (8 to 10 atoms): 18 to 27 s each on 16 vCPUs (Intel Xeon).", "r²SCAN+rVV10 relaxation of a slab in our DFT code, 3 runs (64 to 224 atoms): 70 to 844 s each on 16 vCPUs (AMD EPYC, Intel Xeon).", "r²SCAN+rVV10 single point of a slab in our DFT code, 3 runs (64 to 224 atoms): 37 to 159 s each on 16 vCPUs (AMD EPYC, Intel Xeon)."]}